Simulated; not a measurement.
{"series": "Adsorption of compounds of C on fluorinated monoclinic ZrO₂(-111), with 18.0 F per nm²", "what_changes": "the ligands", "about": "These values are gathered from the members' own records, and the series may have further members that aren't given here. A pair of members is compared in the methods that have both. The methods disagree on it if two put it in opposite orders, each by more than any stated margin, and it's otherwise too close to tell if one is within that margin. Signs are counted likewise. A percentage is null where the mean size is within the margin. Agreement between methods doesn't show that they're right.", "quantities": [{"quantity": "adsorption energy, in eV", "methods_and_checks": ["Plane-wave PAW DFT, with one adsorbate in a periodic slab's cell. A learned potential proposed the poses, r²SCAN+rVV10 relaxed the best, and the other functionals took its lowest structure, which they relaxed again on metals and left as it was elsewhere, so another form may be lower in them. Each value is for the lowest structure found in which the adsorbate stays whole, counted from the clean slab and the free adsorbate, and is negative for binding. A member that reacted in every start, or in effect in its lowest structure, is missing. Reactions weren't searched for and no barrier was calculated, so a member with no remark on a lower product may be only metastable too. Members can also differ in their cell, as each one's coverage shows, and unlike surfaces in their slab's thickness and in how fully they're ended."], "members": [{"member": "CH4", "note": "0.8 per nm²; no bond to the surface; counted from a metastable form of the clean slab; its class is unchecked against measurements", "r²SCAN+rVV10": -0.19, "rev-vdW-DF2": -0.14, "RPBE-D3": -0.17, "HSE06-D3": -0.2, "ωB97M-V": -0.2}, {"member": "CHF3", "note": "0.8 per nm²; F bonded to the surface's Zr at 2.61 Å; counted from a metastable form of the clean slab; its class is unchecked against measurements", "r²SCAN+rVV10": -0.44, "rev-vdW-DF2": -0.25, "RPBE-D3": -0.06, "HSE06-D3": -0.29, "ωB97M-V": -0.43}, {"member": "CF4", "note": "0.8 per nm²; no bond to the surface; counted from a metastable form of the clean slab; its class is unchecked against measurements", "r²SCAN+rVV10": -0.31, "rev-vdW-DF2": -0.18, "RPBE-D3": -0.07, "HSE06-D3": -0.2, "ωB97M-V": -0.29}], "agreement": {"margin": 0.05, "all methods": {"on_each_member's_sign": {"agree": 3, "disagree": 0}, "on_each_pair's_order": {"agree": 0, "disagree": 2, "too_close_to_tell": 1}}, "rev-vdW-DF2 against r²SCAN+rVV10": {"on_each_member's_sign": {"agree": 3, "disagree": 0}, "on_each_pair's_order": {"agree": 2, "disagree": 0, "too_close_to_tell": 1}, "mean_difference": 0.123, "mean_absolute_difference_as_percent_of_the_mean_size": 39.4, "mean_absolute_difference_in_changes_between_members_as_percent_of_their_mean_size": 56.0}, "RPBE-D3 against r²SCAN+rVV10": {"on_each_member's_sign": {"agree": 3, "disagree": 0}, "on_each_pair's_order": {"agree": 0, "disagree": 2, "too_close_to_tell": 1}, "mean_difference": 0.213, "mean_absolute_difference_as_percent_of_the_mean_size": 68.1, "mean_absolute_difference_in_changes_between_members_as_percent_of_their_mean_size": 144.0}, "HSE06-D3 against r²SCAN+rVV10": {"on_each_member's_sign": {"agree": 3, "disagree": 0}, "on_each_pair's_order": {"agree": 2, "disagree": 0, "too_close_to_tell": 1}, "mean_difference": 0.0833, "mean_absolute_difference_as_percent_of_the_mean_size": 28.7, "mean_absolute_difference_in_changes_between_members_as_percent_of_their_mean_size": 64.0}, "ωB97M-V against r²SCAN+rVV10": {"on_each_member's_sign": {"agree": 3, "disagree": 0}, "on_each_pair's_order": {"agree": 3, "disagree": 0}, "mean_difference": 0.00667, "mean_absolute_difference_as_percent_of_the_mean_size": 4.3, "mean_absolute_difference_in_changes_between_members_as_percent_of_their_mean_size": 12.0}}}]}